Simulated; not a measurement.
{"property": "how strain changes a point defect's energies", "host": "4H-SiC", "formula": "SiC", "defect": "C on a site of Si paired with F on a site of C", "symbol": "C_Si–F_C", "method": "Plane-wave PAW DFT, in a supercell of 400 sites with one k-point at Γ, Gaussian smearing of 0.01 eV and no symmetry, at 0 K and without vibrations, dispersion or spin–orbit coupling. Each charge starts from its own lowest site, structure and spin, which a search of many sites, rebonded shapes and random moves had found in r²SCAN and HSE06, without strain and with an older build. HSE06 relaxed the atoms to 0.005 eV/Å without strain, and to 0.01 at each strain of the series. DD-r²SCAN and r²SCAN each moved the atoms again, without strain. Each method has its own lattice and elastic constants, and its cutoff's middle is 510 eV in HSE06, 570 eV in DD-r²SCAN and 570 eV in r²SCAN. DD-r²SCAN is a dielectric-dependent global hybrid on r²SCAN, whose 15.1% of exact exchange is the inverse of r²SCAN's optical permittivity. G₀W₀ gives only the slope of the host's gap, on r²SCAN's orbitals and lattice and among 6×6×2 k-points. Each relaxed cell was searched for lower electronic states, with an open shell's net spin held. A strained one starts from the unstrained structure and magnetic order, so another form may come lower under strain. Dipoles come from the stress less the perfect supercell's, averaged over the defect's own symmetry. Charged formation energies have Kumagai and Oba's correction, with r²SCAN's static permittivity and its slope in the strain. Their dipoles take the band edge's own slope, in place of the program's estimated offset.", "known_error": "Against measurements, and as a share of their mean size, HSE06 missed the volumes of 12 dopants in Si, Ge, GaAs and diamond by 20% on average, the pressure shifts of 16 levels in Si, Ge, GaAs and InP by 19%, and the traceless dipoles of 6 defects in Si and diamond by 26%, with every clear sign right. Most of those levels' shifts are largely the band's own. No other host was checked, and so no oxide or nitride.", "definitions": "Strain and stress are positive in tension. The conventional cell's a lies along x and its b in the plane of x and y, and tensors are listed as xx, yy, zz, yz, xz and xy. The elastic dipole is minus the formation energy's slope in the strain, with the atoms' chemical potentials fixed. The relaxation volume is that energy's slope in the pressure, where 1 Å³ is 6.24 meV/GPa. It's the crystal's change of volume at a fixed number of sites. An atom's listed neighbours are only its nearest, and may leave out bonds that are over about a tenth longer. A charged defect's values depend on where its electrons go, and have the Fermi level tied to the valence band's top unless they name the conduction band. Where a strain splits either edge, dipoles and slopes take its mean, while the series takes the highest valence state and the lowest conduction one. Under biaxial strain the crystal is a film on the named plane with a free face, and under uniaxial stress a bar along the named direction with free sides, both by linear elasticity. Slopes are for the printed orientation under each equivalent plane or direction. The series takes at each sign the one that lowers the energy most, as if the defect could turn. Each charge is oriented and turned by itself, so the difference of two charges' printed slopes needn't be a level's. The values hold only for the printed form and its copies under the host's symmetry. Any form on an unlike site or along an unlike bond (basal instead of along c, or the reverse) wasn't strained, though it can lie close in energy and have slopes of the other sign.", "notes": ["By the search it can also take the charge -3, -1 and +3, at which it wasn't strained."], "host_crystal": {"space_group": "P6_3mc", "a_b_c_Å": {"HSE06": [3.073, 3.073, 10.056], "DD-r²SCAN": [3.069, 3.069, 10.048], "r²SCAN": [3.078, 3.078, 10.077]}, "volume_per_atom_Å3": {"HSE06": 10.28, "DD-r²SCAN": 10.25, "r²SCAN": 10.33}, "bulk_modulus_GPa": {"HSE06": 232, "DD-r²SCAN": 235, "r²SCAN": 227}, "elastic_constants_in_HSE06_GPa": {"C11": 528, "C12": 115, "C13": 57, "C33": 577, "C44": 171, "C66": 207}, "band_gap_eV": {"HSE06": 3.15, "DD-r²SCAN": 3.51, "r²SCAN": 2.61}, "gap_under_pressure_meV_per_GPa": {"HSE06": 2.3, "DD-r²SCAN": 3.0, "r²SCAN": 2.3, "G₀W₀": 4.4}, "dipole_to_add_per_unit_charge_for_the_conduction_band_in_HSE06_eV": [-2.6, -2.6, 6.8, 0.0, 0.0, 0.0]}, "states": [{"charge": 2, "net_spin_μB": 1, "structure_in_HSE06": {"point_group_within_0.04_Å": "m", "in_words": "One F has 2 Si at 1.89 Å, and lies 0.38 Å from a site of C, which in the perfect crystal has 4 neighbours at a mean 1.88 Å. One C has 3 C at 1.56 Å, and lies 0.50 Å from a site of Si, which in the perfect crystal has 4 neighbours at a mean 1.89 Å. The host's other largest moves are Si by 0.45 Å. The largest moments, in μB, are 0.43 on C.", "nearest_atoms_Å": ["C 0.00 -1.31 0.34", "F 0.00 1.31 -0.34", "C -1.34 -1.69 -0.35", "C 1.34 -1.69 -0.35", "C 0.00 -0.94 1.86", "Si 1.68 1.96 0.24", "Si -1.67 1.96 0.24", "Si 0.00 0.96 -2.78"]}, "Bader_charges_and_volumes_in_HSE06": "F -0.94 e and 11.6 Å³; C -0.06 e and 8.6 Å³; the perfect host's C -2.87 e and 16.3 Å³; the perfect host's Si +2.87 e and 4.3 Å³", "elastic_dipole_eV": {"HSE06": [-10.1, 7.9, -14.1, -5.6, 0.0, 0.0], "DD-r²SCAN": [-10.4, 7.9, -14.0, -5.6, 0.0, 0.0], "r²SCAN": [-9.5, 8.1, -13.5, -5.4, 0.0, 0.0]}, "relaxation_volume_Å3": {"HSE06": -3.8, "DD-r²SCAN": -3.8, "r²SCAN": -3.6}, "relaxation_volume_with_the_Fermi_level_at_the_conduction_band_Å3": {"HSE06": -3.0, "DD-r²SCAN": -2.8, "r²SCAN": -2.8}, "slopes_of_the_formation_energy": {"meV_per_%_of_biaxial_strain": {"(0 0 1)": {"HSE06": -6, "DD-r²SCAN": 0, "r²SCAN": -10}}, "meV_per_%_of_strain_under_uniaxial_stress": {"[1 0 0]": {"HSE06": 106, "DD-r²SCAN": 110, "r²SCAN": 101}, "[1 1 0], [0 1 0]": {"HSE06": -57, "DD-r²SCAN": -55, "r²SCAN": -56}}}}, {"charge": 1, "net_spin_μB": 0, "structure_in_HSE06": {"point_group_within_0.1_Å": "1", "in_words": "One F has 2 Si at 1.82 Å, and lies 0.53 Å from a site of C, which in the perfect crystal has 4 neighbours at a mean 1.88 Å. One C has 3 C at 1.56 to 1.57 Å, and lies 0.48 Å from a site of Si, which in the perfect crystal has 4 neighbours at a mean 1.89 Å. The largest moments, in μB, are 0.38 on C and -0.29 on Si.", "nearest_atoms_Å": ["F -0.20 1.20 -0.55", "C 0.20 -1.20 0.55", "C 1.54 -1.59 -0.13", "C 0.20 -0.84 2.07", "C -1.15 -1.58 -0.14", "Si 0.14 1.07 -2.34", "Si -1.51 2.03 0.40", "Si 1.95 2.06 0.48"]}, "Bader_charges_and_volumes_in_HSE06": "F -0.99 e and 11.1 Å³; C -0.07 e and 8.7 Å³", "elastic_dipole_eV": {"HSE06": [-4.8, 4.6, -11.8, -5.8, 3.4, -0.1], "DD-r²SCAN": [-3.9, 4.7, -11.8, -5.7, 4.0, 0.1], "r²SCAN": [-4.2, 4.9, -11.2, -5.7, 3.4, 0.0]}, "relaxation_volume_Å3": {"HSE06": -2.8, "DD-r²SCAN": -2.5, "r²SCAN": -2.5}, "relaxation_volume_with_the_Fermi_level_at_the_conduction_band_Å3": {"HSE06": -2.4, "DD-r²SCAN": -2.1, "r²SCAN": -2.2}, "slopes_of_the_formation_energy": {"meV_per_%_of_biaxial_strain": {"(0 0 1)": {"HSE06": -22, "DD-r²SCAN": -30, "r²SCAN": -26}}, "meV_per_%_of_strain_under_uniaxial_stress": {"[1 0 0]": {"HSE06": 48, "DD-r²SCAN": 40, "r²SCAN": 44}, "[1 1 0]": {"HSE06": -36, "DD-r²SCAN": -39, "r²SCAN": -37}, "[0 1 0]": {"HSE06": -38, "DD-r²SCAN": -36, "r²SCAN": -38}}}}, {"charge": 0, "net_spin_μB": 1, "structure_in_HSE06": {"point_group_within_0.04_Å": "m", "in_words": "One F has 1 Si at 1.61 Å, and lies 0.77 Å from a site of C, which in the perfect crystal has 4 neighbours at a mean 1.88 Å. One C has 3 C at 1.56 Å, and lies 0.58 Å from a site of Si, which in the perfect crystal has 4 neighbours at a mean 1.89 Å. The host's other largest moves are Si by 0.33 Å. The largest moments, in μB, are 0.46 on C.", "nearest_atoms_Å": ["F 0.00 0.95 -0.73", "C 0.00 -0.95 0.73", "C 1.35 -1.28 0.01", "C -1.35 -1.28 0.01", "C 0.00 -0.50 2.23", "Si 0.00 1.33 -2.30"]}, "Bader_charges_and_volumes_in_HSE06": "F -0.94 e and 10.2 Å³; C -0.05 e and 8.0 Å³", "elastic_dipole_eV": {"HSE06": [-23.6, 8.0, 4.1, -2.7, 0.0, 0.0], "DD-r²SCAN": [-23.8, 8.5, 4.8, -2.5, 0.0, 0.0], "r²SCAN": [-22.6, 8.4, 4.7, -2.5, 0.0, 0.0]}, "relaxation_volume_Å3": {"HSE06": -2.6, "DD-r²SCAN": -2.4, "r²SCAN": -2.2}, "slopes_of_the_formation_energy": {"meV_per_%_of_biaxial_strain": {"(0 0 1)": {"HSE06": 164, "DD-r²SCAN": 162, "r²SCAN": 150}}, "meV_per_%_of_strain_under_uniaxial_stress": {"[1 0 0]": {"HSE06": 256, "DD-r²SCAN": 259, "r²SCAN": 246}, "[1 1 0], [0 1 0]": {"HSE06": -30, "DD-r²SCAN": -33, "r²SCAN": -33}}}}], "levels": [{"transition": "(+2/+1)", "above_the_valence_band_eV": {"HSE06": 1.71, "DD-r²SCAN": 1.82, "r²SCAN": 1.24}, "growth_of_its_distance_from_the_valence_band_meV_per_GPa": {"HSE06": 6, "DD-r²SCAN": 8, "r²SCAN": 6}, "growth_of_its_distance_from_the_conduction_band_meV_per_GPa": {"HSE06": -4, "DD-r²SCAN": -5, "r²SCAN": -4}}, {"transition": "(+1/0)", "above_the_valence_band_eV": {"HSE06": 2.02, "DD-r²SCAN": 2.17, "r²SCAN": 1.66}, "growth_of_its_distance_from_the_valence_band_meV_per_GPa": {"HSE06": 1, "DD-r²SCAN": 1, "r²SCAN": 2}, "growth_of_its_distance_from_the_conduction_band_meV_per_GPa": {"HSE06": 1, "DD-r²SCAN": 2, "r²SCAN": 0}}], "agreement_of_the_methods": "Each of the defect's volumes and slopes has 3 methods. Of the 17 that aren't close to zero, they agree on every sign, and their range is a median 9% of the largest size. They agree on the order of the charges' volumes.", "series_in_HSE06": {"hydrostatic_pressure": {"volume_change_%": [-1.5, 0.0, 1.5], "pressure_GPa": [3.6, 0.0, -3.38], "band_gap_eV": [3.153, 3.146, 3.138], "charge_+2": {"change_in_formation_energy_meV": [-84, 0, 77], "the_same_at_the_conduction_band_meV": [-70, 0, 60], "mean_distance_from_F_to_its_2_nearest_Si_Å": [1.888, 1.889, 1.892], "mean_distance_from_C_to_its_3_nearest_C_Å": [1.552, 1.56, 1.567]}, "charge_+1": {"change_in_formation_energy_meV": [-64, 0, 56], "the_same_at_the_conduction_band_meV": [-57, 0, 48], "mean_distance_from_F_to_its_2_nearest_Si_Å": [1.819, 1.823, 1.828], "mean_distance_from_C_to_its_3_nearest_C_Å": [1.556, 1.563, 1.57]}, "charge_0": {"change_in_formation_energy_meV": [-62, 0, 52], "mean_distance_from_F_to_its_1_nearest_Si_Å": [1.613, 1.613, 1.614], "mean_distance_from_C_to_its_3_nearest_C_Å": [1.556, 1.563, 1.57]}, "(+2/+1)_above_the_valence_band_eV": [1.726, 1.705, 1.684], "(+1/0)_above_the_valence_band_eV": [2.026, 2.024, 2.02]}, "biaxial_strain_on_(0 0 1)": {"strain_%": [-2.0, -1.0, 0.0, 1.0, 2.0], "stress_GPa": [-13.7, -6.58, 0.0, 6.06, 11.62], "volume_change_per_unit_strain": 1.8, "band_gap_eV": [2.986, 3.073, 3.146, 3.145, 3.042], "rise_of_the_valence_top_beyond_its_mean_slope_meV": [13, 3, 0, 64, 161], "charge_+2": {"change_in_formation_energy_meV": [-4, 3, 0, 107, 258], "the_same_at_the_conduction_band_meV": [-324, -143, 0, 105, 50], "mean_distance_from_F_to_its_2_nearest_Si_Å": [1.861, 1.874, 1.889, 1.905, 1.922], "mean_distance_from_C_to_its_3_nearest_C_Å": [1.545, 1.552, 1.56, 1.566, 1.572]}, "charge_+1": {"change_in_formation_energy_meV": [-42, 3, 0, 19, 35], "the_same_at_the_conduction_band_meV": [-202, -70, 0, 18, -69], "mean_distance_from_F_to_its_2_nearest_Si_Å": [1.832, 1.823, 1.823, 1.826, 1.83], "mean_distance_from_C_to_its_3_nearest_C_Å": [1.549, 1.556, 1.563, 1.569, 1.575]}, "charge_0": {"change_in_formation_energy_meV": [-421, -187, 0, 142, 239], "mean_distance_from_F_to_its_1_nearest_Si_Å": [1.609, 1.611, 1.613, 1.615, 1.617], "mean_distance_from_C_to_its_3_nearest_C_Å": [1.55, 1.557, 1.563, 1.569, 1.575]}, "(+2/+1)_above_the_valence_band_eV": [1.667, 1.705, 1.705, 1.618, 1.482], "(+1/0)_above_the_valence_band_eV": [1.645, 1.834, 2.024, 2.147, 2.229], "notes": ["At -2%, the two levels of the charge +1 are in reverse order, so it isn't stable at any Fermi level there."]}, "uniaxial_stress_along_[1 0 0]_unless_another_is_named": {"strain_%": [-1.0, 0.0, 1.0], "stress_GPa": [-5.12, 0.0, 4.87], "volume_change_per_unit_strain": 0.71, "band_gap_eV": [3.04, 3.146, 3.069], "rise_of_the_valence_top_beyond_its_mean_slope_meV": [55, 0, 50], "charge_+2": {"direction": ["[1 0 0]", null, "[1 1 0]"], "change_in_formation_energy_meV": [-1, 0, 36], "the_same_at_the_conduction_band_meV": [-214, 0, -118], "mean_distance_from_F_to_its_2_nearest_Si_Å": [1.874, 1.889, 1.891], "mean_distance_from_C_to_its_3_nearest_C_Å": [1.555, 1.56, 1.561]}, "charge_+1": {"direction": ["[1 0 0]", null, "[0 1 0]"], "change_in_formation_energy_meV": [-5, 0, 5], "the_same_at_the_conduction_band_meV": [-111, 0, -72], "mean_distance_from_F_to_its_2_nearest_Si_Å": [1.828, 1.823, 1.828], "mean_distance_from_C_to_its_3_nearest_C_Å": [1.557, 1.563, 1.564]}, "charge_0": {"direction": ["[1 0 0]", null, "[1 1 0]"], "change_in_formation_energy_meV": [-266, 0, -38], "mean_distance_from_F_to_its_1_nearest_Si_Å": [1.613, 1.613, 1.615], "mean_distance_from_C_to_its_3_nearest_C_Å": [1.558, 1.563, 1.564]}, "(+2/+1)_above_the_valence_band_eV": [1.701, 1.705, 1.674], "(+1/0)_above_the_valence_band_eV": [1.763, 2.024, 1.981]}}, "run_times": ["HSE06 relaxation and search for lower states of the perfect supercell, in the DFT code (400 atoms): 40 s on one H200.", "HSE06 relaxation and search for lower states, in the DFT code, 3 runs (400 atoms): 50 to 61 s each on one H100.", "HSE06 relaxations and searches for lower states under strain of the perfect supercell, in the DFT code, 3 runs (400 atoms): 72 to 78 s each on one H200.", "HSE06 relaxations and searches for lower states under strain of the perfect supercell, in the DFT code, 2 runs (400 atoms): 73 to 140 s each on one H100.", "HSE06 relaxations and searches for lower states under strain, in the DFT code, 3 runs (400 atoms): 278 to 333 s each on one H100.", "DD-r²SCAN relaxation and search for lower states of the perfect supercell, in the DFT code (400 atoms): 55 s on one H200.", "DD-r²SCAN relaxation and search for lower states, in the DFT code, 3 runs (400 atoms): 65 to 74 s each on one H100.", "r²SCAN relaxation and search for lower states of the perfect supercell, in the DFT code (400 atoms): 135 s on 16 vCPUs (AMD EPYC).", "r²SCAN relaxation and search for lower states, in the DFT code, 3 runs (400 atoms): 302 to 882 s each on 16 vCPUs (AMD EPYC, Intel Xeon)."]}